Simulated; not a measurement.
{"material": "Cmcm Sr₃Sn₂O₇(100) on P4mm PbTiO₃(100)", "family": "junctions of semiconductors and insulators", "design": {"substrate": "PbTiO3", "film": "Sr3Sn2O7", "fit": 1}, "method": "One abrupt interface between two stoichiometric slabs in vacuum, at 0 K, with the film strained to the substrate. Indices are on the axes of each space group's standard setting. Each crystal was relaxed beforehand in r²SCAN+rVV10 in VASP. The learned potential PET-MAD ranked its faces and endings, and with D3 chose the arrangement, and but for magnetic metals and some other magnets set the film's thinning and inner displacements and each slab's far face, which DFT holds as they are. r²SCAN+rVV10 in our DFT code (PAW, 480 eV, dipole correction) relaxed up to 6 Å on each side of the interface, and the same atoms of each slab alone, for up to three pairs of endings. The values are those of the pair with the highest work of separation less the cost of its two cuts, which is the potential's less what the bare slabs gain in DFT. Band edges are those of the unstrained bulk crystals in HSE06, plus any spin–orbit shift from r²SCAN in VASP, lined up by the atoms' potentials in each slab's middle, and followed to the interface along any field there.", "check_against_measurements": {"summary": "The valence offsets were compared with published measurements on 103 pairs, whatever face was measured, and the conduction offsets on 40, many of them derived from measured gaps. They were 0.91 and 0.93 eV off (root mean square). Half of the valence offsets were within 0.38 eV, but 19 missed by over 1 eV, and the worst by 3.9 eV. Sorted afterwards, those with a face that is said to be made neutral by a partly filled plane, or with a warning of a field, did no better than predicting no change, and those with a gap of over 6 eV were about 1.2 eV off. The work and the dipole are unchecked. About a fifth of the library was added after this comparison: most of its magnets, ordered alloys and semimetals, every crystal of over 24 atoms, and those with Pr, Nd or a noble gas.", "properties": {"valence offset": {"bar": "missed, with a mean error in a change of 0.92 eV, against a bar of 0.35 and 1.76 for predicting no change", "least_change_taken_as_resolved": "0.95 eV"}, "conduction offset": {"bar": "missed, with a mean error in a change of 0.70 eV, against a bar of 0.35 and 1.42 for predicting no change", "least_change_taken_as_resolved": "0.95 eV"}}}, "known_limit": "Our DFT code often warns that a k-mesh, which is shifted off Γ, lacks the crystal's symmetry. For 107 bulk crystals with that warning, the HSE06 gaps were within 0.1 eV of VASP's. Its effect on the slabs is untested.", "warnings": ["Nothing tests how far the two crystals would react in time, or whether this interface could be grown. Other faces, endings or oxygen contents can give very different values."], "substrate": {"formula": "PbTiO3", "space_group": "P4mm", "lattice_lengths_A": [3.895, 3.895, 4.133], "face": "(100)", "cells_in_the_ending": 1, "outer_planes_before_relaxing": "TiO₂, PbO at 1.9 Å", "on_the_relaxed_bare_face": "each element's outermost atom lies at a depth of 0.0 Å for O, 0.2 Å for Ti and 1.8 Å for Pb", "hse06_gap_eV": 2.86, "r2scan_rvv10_gap_without_spin_orbit_coupling_eV": 2.0, "spin_orbit_coupling_included": true, "bare_ionisation_energy_eV": 6.13, "bare_electron_affinity_eV": 3.27}, "film": {"formula": "Sr3Sn2O7", "space_group": "Cmcm", "lattice_lengths_A": [20.533, 5.791, 5.709], "face": "(100)", "cells_in_the_ending": 1, "outer_planes_before_relaxing": "Sr₂O₂, Sn₂O₂ at 1.9 Å, O₂ at 2.3 Å", "on_the_relaxed_bare_face": "each element's outermost atom lies at a depth of 0.0 Å for O, 0.2 Å for Sr and 2.0 Å for Sn", "note": "The lattice lengths are the unstrained crystal's, and the bare levels the strained film's.", "hse06_gap_eV": 4.13, "r2scan_rvv10_gap_without_spin_orbit_coupling_eV": 3.16, "spin_orbit_coupling_included": true, "bare_ionisation_energy_eV": 5.2, "bare_electron_affinity_eV": 1.07}, "fit": "1 cell of Sr₃Sn₂O₇(100) on 2 of PbTiO₃(100), with [010] along [011], in 32.2 Å² and 98 atoms; the film is strained by +1.7% and −4.3% in the plane and +1.2% along its normal", "values": {"valence_offset_eV": -1.28, "conduction_offset_eV": -0.01, "work_of_separation_J_per_m2": 2.95, "shortest_distance_across_A": 1.92, "interface_dipole_eV": -2.21, "alignment": "between types I and II, as the two conduction edges are nearly level"}, "standard_errors": {}, "definitions": {"valence_offset_eV": "The film's valence edge less the substrate's.", "conduction_offset_eV": "The film's conduction edge less the substrate's.", "work_of_separation_J_per_m2": "The energy to part the interface into two relaxed slabs, with the film still strained.", "shortest_distance_across_A": "The shortest distance between an atom of the substrate and one of the film.", "interface_dipole_eV": "How far joining raises the film's levels against the substrate's, from where a common vacuum level puts them."}, "search": ["the learned potential PET-MAD, with D3's dispersion, relaxed 32 placings of 2 pairs of endings, and has a work of separation of 3.03 J/m² for this one", "PbTiO₃ ends, before relaxing and in one cell of its face, in TiO₂, PbO at 1.9 Å", "Sr₃Sn₂O₇ ends, before relaxing and in one cell of its face, in Sr₂O₂, Sn₂O₂ at 1.9 Å, O₂ at 2.3 Å"], "other_endings": [], "bonding": "shortest distance across 1.92 Å (O–Ti, the film's atom first); contacts within 1.17 times their covalent radii and 0.7 Å of both atoms' shortest: O–Ti 6.2 per nm² at 1.92–1.93 Å, Sr–O 21.7 per nm² at 2.58–2.82 Å", "structure": {"cell_A": [[3.895, 4.133, 0.0], [-3.895, 4.133, 0.0], [0.0, 0.0, 51.2]], "symbols": "Pb O Ti O O Pb O Ti O O Pb O Ti O O Pb O Ti O O Pb O Ti O O Pb O Ti O O Pb O Ti O O Pb O Ti O O Pb O Ti O O Pb O Ti O O O O Sr Sr O O Sn Sn O O Sr Sr O O O O Sn Sn O O Sr Sr O O O O Sr Sr O O Sn Sn O O Sr Sr O O O O Sn Sn O O Sr Sr O O", "substrate_atoms": 50, "positions_from_the_learned_potential_A": [[0.01, 8.09, 6.69], [1.95, 2.58, 6.68], [1.95, 2.21, 8.53], [-1.95, 4.57, 8.54], [-0.0, 2.58, 8.56], [0.01, 8.25, 10.55], [1.94, 2.56, 10.53], [1.95, 2.23, 12.46], [-1.95, 4.58, 12.46], [0.0, 2.54, 12.46], [-0.0, 0.02, 14.41], [1.95, 2.54, 14.41], [1.95, 2.23, 16.36], [-1.95, 4.58, 16.36], [0.0, 2.54, 16.36], [-0.0, 0.02, 18.31], [1.95, 2.54, 18.31], [1.96, 2.23, 20.26], [-1.95, 4.59, 20.25], [-0.0, 2.55, 20.27], [0.01, 8.25, 22.2], [2.01, 2.57, 22.18], [1.95, 2.22, 24.16], [-1.96, 4.56, 24.14], [0.0, 2.51, 23.99], [0.01, 3.96, 6.69], [-1.95, 2.58, 6.68], [-1.94, 2.21, 8.53], [1.94, 4.57, 8.54], [-0.0, 6.71, 8.56], [0.01, 4.12, 10.55], [-1.95, 2.56, 10.53], [-1.95, 2.23, 12.46], [1.95, 4.58, 12.46], [-0.0, 6.68, 12.46], [-0.0, 4.15, 14.41], [-1.95, 2.54, 14.41], [-1.95, 2.23, 16.36], [1.95, 4.58, 16.36], [-0.0, 6.68, 16.36], [-0.0, 4.15, 18.31], [-1.95, 2.54, 18.31], [-1.95, 2.22, 20.26], [1.95, 4.58, 20.23], [0.0, 6.69, 20.21], [0.01, 4.12, 22.2], [-2.02, 2.53, 22.19], [-1.92, 2.24, 24.17], [1.98, 4.57, 24.24], [-0.0, 6.6, 24.25], [0.31, 4.56, 44.52], [3.53, 4.44, 44.52], [-1.98, 2.31, 44.33], [1.92, 2.55, 44.34], [-0.04, 2.43, 42.57], [-1.97, 4.51, 42.95], [-0.04, 4.49, 42.51], [-0.02, 0.37, 42.51], [1.92, 4.49, 42.05], [-0.02, 6.56, 42.37], [1.94, 2.45, 40.47], [-2.0, 2.41, 40.48], [0.36, 0.49, 40.48], [-0.41, 4.37, 40.48], [1.92, 4.5, 38.85], [-0.03, 6.56, 38.67], [-0.02, 0.37, 38.46], [-0.03, 4.5, 38.46], [-0.02, 2.43, 38.31], [-1.97, 4.49, 38.08], [1.94, 2.47, 36.59], [-1.98, 2.38, 36.59], [3.61, 4.34, 36.41], [0.23, 4.65, 36.41], [-1.72, 2.59, 34.19], [1.67, 2.27, 34.19], [-0.04, 4.45, 34.0], [-0.01, 0.41, 34.01], [1.93, 4.5, 32.29], [-0.02, 6.56, 32.51], [-1.98, 2.43, 32.14], [1.93, 2.43, 32.14], [-0.02, 2.43, 31.74], [-1.97, 4.5, 31.93], [-0.04, 0.41, 30.11], [-0.07, 4.52, 30.12], [2.29, 2.54, 30.11], [1.6, 6.39, 30.1], [-0.01, 2.75, 28.36], [-2.26, 4.48, 28.18], [1.95, 2.41, 28.1], [-1.97, 2.39, 28.09], [2.25, 4.48, 27.95], [-0.01, 6.21, 27.71], [0.04, 0.2, 26.05], [0.03, 4.35, 26.02], [1.7, 2.37, 26.04], [-1.75, 2.55, 26.03]], "relaxed_positions_A": [[0.01, 8.09, 6.69], [1.95, 2.58, 6.68], [1.95, 2.21, 8.53], [-1.95, 4.57, 8.54], [-0.0, 2.58, 8.56], [0.01, 8.25, 10.55], [1.94, 2.56, 10.53], [1.95, 2.23, 12.46], [-1.95, 4.58, 12.46], [0.0, 2.54, 12.46], [0.0, 0.02, 14.41], [1.95, 2.54, 14.41], [1.95, 2.23, 16.36], [-1.95, 4.58, 16.36], [0.0, 2.54, 16.36], [0.0, 0.02, 18.31], [1.95, 2.54, 18.31], [1.96, 2.23, 20.25], [-1.95, 4.59, 20.26], [-0.0, 2.54, 20.28], [0.01, 8.26, 22.18], [2.01, 2.57, 22.19], [1.95, 2.23, 24.15], [-1.95, 4.57, 24.15], [0.0, 2.52, 24.0], [0.01, 3.96, 6.69], [-1.95, 2.58, 6.68], [-1.94, 2.21, 8.53], [1.94, 4.57, 8.54], [-0.0, 6.71, 8.56], [0.01, 4.12, 10.55], [-1.95, 2.56, 10.53], [-1.95, 2.23, 12.46], [1.95, 4.58, 12.46], [0.0, 6.68, 12.46], [0.0, 4.15, 14.41], [-1.95, 2.54, 14.41], [-1.95, 2.23, 16.36], [1.95, 4.58, 16.36], [0.0, 6.68, 16.36], [0.0, 4.15, 18.31], [-1.95, 2.54, 18.31], [-1.95, 2.22, 20.25], [1.95, 4.58, 20.24], [0.0, 6.69, 20.22], [0.0, 4.13, 22.18], [-2.02, 2.53, 22.19], [-1.92, 2.24, 24.16], [1.97, 4.58, 24.26], [-0.0, 6.6, 24.28], [0.31, 4.57, 44.52], [3.53, 4.45, 44.52], [-1.98, 2.32, 44.34], [1.92, 2.56, 44.34], [-0.04, 2.44, 42.57], [-1.98, 4.52, 42.95], [-0.04, 4.5, 42.51], [-0.02, 0.38, 42.51], [1.92, 4.5, 42.05], [-0.02, 6.57, 42.37], [1.94, 2.46, 40.48], [-2.0, 2.42, 40.48], [0.36, 0.5, 40.48], [-0.42, 4.38, 40.48], [1.92, 4.51, 38.86], [-0.03, 6.57, 38.67], [-0.02, 0.38, 38.46], [-0.03, 4.51, 38.46], [-0.02, 2.44, 38.31], [-1.97, 4.5, 38.08], [1.94, 2.48, 36.59], [-1.98, 2.39, 36.59], [3.61, 4.35, 36.41], [0.23, 4.66, 36.41], [-1.72, 2.6, 34.19], [1.67, 2.28, 34.19], [-0.04, 4.46, 34.01], [-0.01, 0.42, 34.01], [1.92, 4.51, 32.29], [-0.03, 6.57, 32.52], [-1.98, 2.44, 32.14], [1.93, 2.44, 32.14], [-0.03, 2.44, 31.75], [-1.97, 4.51, 31.93], [-0.04, 0.42, 30.1], [-0.07, 4.53, 30.1], [2.29, 2.55, 30.11], [1.6, 6.4, 30.11], [-0.01, 2.73, 28.39], [-2.25, 4.48, 28.2], [1.95, 2.42, 28.09], [-1.97, 2.4, 28.09], [2.25, 4.48, 27.97], [-0.01, 6.19, 27.74], [0.04, 0.22, 26.04], [0.03, 4.37, 26.0], [1.7, 2.38, 26.06], [-1.75, 2.55, 26.05]], "largest_force_eV_per_A": 0.018}, "run_times": ["structure search with the learned potential PET-MAD and D3 (98 atoms): 214 s on 16 vCPUs (AMD EPYC).", "r²SCAN+rVV10 potentials and edges of a bulk crystal in our DFT code, 2 runs (5 to 24 atoms): 4 to 11 s each on 16 vCPUs (AMD EPYC).", "HSE06 band edges of a bulk crystal in our DFT code (5 atoms): 10 s on 16 vCPUs (AMD EPYC).", "HSE06 band edges of a bulk crystal in our DFT code (24 atoms): 8 s on 60 vCPUs (AMD EPYC).", "r²SCAN+rVV10 relaxation of a slab in our DFT code, 3 runs (48 to 98 atoms): 34 to 721 s each on 16 vCPUs (AMD EPYC, Intel Xeon).", "r²SCAN+rVV10 single point of a slab in our DFT code, 3 runs (48 to 98 atoms): 17 to 113 s each on 16 vCPUs (AMD EPYC, Intel Xeon)."]}